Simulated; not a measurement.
{"formula": "Ti3Pd12Ag", "space_group": "P4/mmm", "property": "plasma frequency and Fermi velocity", "method": {"name": "r²SCAN", "program": "The DFT code and BoltzTraP2 26.3.1", "known_error": "In our tests on 28 metals, its plasma frequencies missed the measured ones by 13% in the median and were mostly too high, most of all in the magnets Fe and FeSn, at 1.7 and 2.6 times the measured."}, "notes": ["BoltzTraP2 interpolated the bands from 588 irreducible k-points. The sums over the Fermi surface are at 300 K, without spin–orbit coupling. The plasma frequency is Drude's, unscreened. All electrons are taken to have one mean free path λ, which isn't calculated. Correlations that make electrons heavier are left out."], "structure": {"cell": {"a": 3.904, "c": 15.703}, "sites": [["Ti", "1a", 0, 0, 0], ["Ti", "2g", 0, 0, 0.2526], ["Pd", "1c", 0.5, 0.5, 0], ["Pd", "1d", 0.5, 0.5, 0.5], ["Pd", "2h", 0.5, 0.5, 0.245], ["Pd", "4i", 0, 0.5, 0.1223], ["Pd", "4i", 0, 0.5, 0.3671], ["Ag", "1b", 0, 0, 0.5]], "relaxed_in": "r²SCAN", "starting_structure": "a guess, made by putting other elements into a known structure and scaling its cell"}, "values": {"plasma_frequency_eV": 3.5, "rms_fermi_velocity_1e5_m_per_s": 4.04, "resistivity_times_mean_free_path_1e-16_ohm_m2": 19.0, "lowest_plasma_frequency_eV": 2.38, "highest_plasma_frequency_eV": 3.94, "resistivity_times_mean_free_path_along_best_axis_1e-16_ohm_m2": 16.0, "resistivity_times_mean_free_path_along_worst_axis_1e-16_ohm_m2": 30.2}, "ground_state": {"method": "r²SCAN", "program": "dft", "energy_above_hull_meV_per_atom": 0, "magnetic_order": "none"}, "notes_on_the_results": {"notes": ["The plasma frequency is 3.94 eV in the ab plane and 2.38 along c, with a root mean square of 3.50. On their own k-mesh, these sums have 0.43 states per eV and atom at the Fermi level.", "The resistivity times λ is 16.0 × 10⁻¹⁶ Ω m² in the ab plane and 30.2 along c, with a harmonic mean of 19.0."]}, "run_times": {"this_property": ["r²SCAN single point with band energies, 7 runs (16 atoms, 196 k-points): from 15 s (bands at 44 k-points) to 67 s (bands at 320 k-points) on 16 vCPUs (Intel Xeon), summing to 5.1 min.", "BoltzTraP2, band interpolation and Boltzmann transport, 4 runs (16 atoms): from 3 s (12 bands, 44 irreducible k-points) to 10 s (11 bands, 588 irreducible k-points) on 4 vCPUs (AMD EPYC), summing to 20 s.", "Together these used 83 vCPU-minutes."]}}